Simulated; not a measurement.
{"series": "The (001) films of TiSi2 (C54), with H on the upper face", "what_changes": "the thickness", "about": "These values are gathered from the members' own records, and the series may have further members that aren't given here. A pair of members is compared in the methods that have both. The methods disagree on it if two put it in opposite orders, each by more than any stated margin, and it's otherwise too close to tell if one is within that margin. Signs are counted likewise. A percentage is null where the mean size is within the margin. Agreement between methods doesn't show that they're right.", "quantities": [{"quantity": "the ballistic conductance per area along [1-10], in 1/(fΩ m²)", "methods_and_checks": ["Plane-wave DFT in VASP, for perfect, free-standing cuts through the crystal, relaxed in r²SCAN, and scaled to each other method's lattice. The cover has one atom in each repeat of the bare film, or 5.1 per nm². It's perfectly ordered, so it changes the bands but scatters nothing. Its atoms lie 4.8 Å apart, in rows that are 4.1 Å apart and run at 0° to [1-10] and 60° to [100]. Sizes are nominal. The ballistic conductance counts the open channels at 300 K, and isn't a resistivity. It hasn't been checked against measurements."], "members": [{"member": "0.64 nm, of Ti3HSi6", "r²SCAN": 0.351, "PBEsol": 0.364, "RPBE": 0.363}, {"member": "1.07 nm, of Ti5HSi10", "note": "Of the bare film. It has moments in r²SCAN, unlike the bulk in these runs. r²SCAN tends to overestimate a metal's moments, so they may be too large or spurious. Of the bare film. The methods differ by over half on the largest moment, which is part of their spread.", "r²SCAN": 0.322, "PBEsol": 0.323, "RPBE": 0.333}, {"member": "1.70 nm, of Ti8HSi16", "r²SCAN": 0.429, "PBEsol": 0.432, "RPBE": 0.432}, {"member": "2.98 nm, of Ti14HSi28", "r²SCAN": 0.454, "PBEsol": 0.455, "RPBE": 0.451}], "agreement": {"margin": 0.02, "all methods": {"on_each_member's_sign": {"agree": 4, "disagree": 0}, "on_each_pair's_order": {"agree": 5, "disagree": 0, "too_close_to_tell": 1}}, "PBEsol against r²SCAN": {"on_each_member's_sign": {"agree": 4, "disagree": 0}, "on_each_pair's_order": {"agree": 6, "disagree": 0}, "mean_difference": 0.0045, "mean_absolute_difference_as_percent_of_the_mean_size": 1.2, "mean_absolute_difference_in_changes_between_members_as_percent_of_their_mean_size": 8.0}, "RPBE against r²SCAN": {"on_each_member's_sign": {"agree": 4, "disagree": 0}, "on_each_pair's_order": {"agree": 5, "disagree": 0, "too_close_to_tell": 1}, "mean_difference": 0.00575, "mean_absolute_difference_as_percent_of_the_mean_size": 1.9, "mean_absolute_difference_in_changes_between_members_as_percent_of_their_mean_size": 11.2}}}, {"quantity": "the ballistic conductance per area along [100], in 1/(fΩ m²)", "methods_and_checks": ["Plane-wave DFT in VASP, for perfect, free-standing cuts through the crystal, relaxed in r²SCAN, and scaled to each other method's lattice. The cover has one atom in each repeat of the bare film, or 5.1 per nm². It's perfectly ordered, so it changes the bands but scatters nothing. Its atoms lie 4.8 Å apart, in rows that are 4.1 Å apart and run at 0° to [1-10] and 60° to [100]. Sizes are nominal. The ballistic conductance counts the open channels at 300 K, and isn't a resistivity. It hasn't been checked against measurements."], "members": [{"member": "0.64 nm, of Ti3HSi6", "r²SCAN": 0.396, "PBEsol": 0.416, "RPBE": 0.402}, {"member": "1.07 nm, of Ti5HSi10", "note": "Of the bare film. It has moments in r²SCAN, unlike the bulk in these runs. r²SCAN tends to overestimate a metal's moments, so they may be too large or spurious. Of the bare film. The methods differ by over half on the largest moment, which is part of their spread.", "r²SCAN": 0.403, "PBEsol": 0.403, "RPBE": 0.417}, {"member": "1.70 nm, of Ti8HSi16", "r²SCAN": 0.472, "PBEsol": 0.473, "RPBE": 0.476}, {"member": "2.98 nm, of Ti14HSi28", "r²SCAN": 0.538, "PBEsol": 0.54, "RPBE": 0.537}], "agreement": {"margin": 0.02, "all methods": {"on_each_member's_sign": {"agree": 4, "disagree": 0}, "on_each_pair's_order": {"agree": 5, "disagree": 0, "too_close_to_tell": 1}}, "PBEsol against r²SCAN": {"on_each_member's_sign": {"agree": 4, "disagree": 0}, "on_each_pair's_order": {"agree": 5, "disagree": 0, "too_close_to_tell": 1}, "mean_difference": 0.00575, "mean_absolute_difference_as_percent_of_the_mean_size": 1.3, "mean_absolute_difference_in_changes_between_members_as_percent_of_their_mean_size": 12.3}, "RPBE against r²SCAN": {"on_each_member's_sign": {"agree": 4, "disagree": 0}, "on_each_pair's_order": {"agree": 5, "disagree": 0, "too_close_to_tell": 1}, "mean_difference": 0.00575, "mean_absolute_difference_as_percent_of_the_mean_size": 1.4, "mean_absolute_difference_in_changes_between_members_as_percent_of_their_mean_size": 9.5}}}, {"quantity": "the adsorption energy over half a molecule, in eV", "methods_and_checks": ["Plane-wave DFT in VASP, for perfect, free-standing cuts through the crystal, relaxed in r²SCAN, and scaled to each other method's lattice. The cover has one atom in each repeat of the bare film, or 5.1 per nm². It's perfectly ordered, so it changes the bands but scatters nothing. Its atoms lie 4.8 Å apart, in rows that are 4.1 Å apart and run at 0° to [1-10] and 60° to [100]. Sizes are nominal. The ballistic conductance counts the open channels at 300 K, and isn't a resistivity. It hasn't been checked against measurements."], "members": [{"member": "0.64 nm, of Ti3HSi6", "r²SCAN": -0.17, "PBEsol": -0.13, "RPBE": -0.06}, {"member": "1.07 nm, of Ti5HSi10", "note": "Of the bare film. It has moments in r²SCAN, unlike the bulk in these runs. r²SCAN tends to overestimate a metal's moments, so they may be too large or spurious. Of the bare film. The methods differ by over half on the largest moment, which is part of their spread.", "r²SCAN": -0.13, "PBEsol": -0.25, "RPBE": -0.01}, {"member": "1.70 nm, of Ti8HSi16", "r²SCAN": -0.15, "PBEsol": -0.24, "RPBE": -0.03}, {"member": "2.98 nm, of Ti14HSi28", "r²SCAN": -0.14, "PBEsol": -0.23, "RPBE": -0.02}], "agreement": {"margin": 0.03, "all methods": {"on_each_member's_sign": {"agree": 1, "disagree": 0, "too_close_to_tell": 3}, "on_each_pair's_order": {"agree": 0, "disagree": 2, "too_close_to_tell": 4}}, "PBEsol against r²SCAN": {"on_each_member's_sign": {"agree": 4, "disagree": 0}, "on_each_pair's_order": {"agree": 0, "disagree": 1, "too_close_to_tell": 5}, "mean_difference": -0.065, "mean_absolute_difference_as_percent_of_the_mean_size": 57.6, "mean_absolute_difference_in_changes_between_members_as_percent_of_their_mean_size": null}, "RPBE against r²SCAN": {"on_each_member's_sign": {"agree": 1, "disagree": 0, "too_close_to_tell": 3}, "on_each_pair's_order": {"agree": 1, "disagree": 0, "too_close_to_tell": 5}, "mean_difference": 0.118, "mean_absolute_difference_as_percent_of_the_mean_size": 79.7, "mean_absolute_difference_in_changes_between_members_as_percent_of_their_mean_size": null}}}]}